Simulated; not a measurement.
{"series": "The 180° wall on (010), with the tetragonal pattern kept and the polar layers in register, moving so that each oxygen stays within its own tetrahedron of cations, in HfO₂, a bulk crystal strained across its polar axis, by −2% in both directions, with c relaxed, as in a film, with a defect at (0, 0, 0) of the non-polar parent's cell, in a supercell of 216 sites", "what_changes": "the defect", "about": "These values are gathered from the members' own records, and the series may have further members that aren't given here. A pair of members is compared in the methods that have both. The methods disagree on it if two put it in opposite orders, each by more than any stated margin, and it's otherwise too close to tell if one is within that margin. Signs are counted likewise. A percentage is null where the mean size is within the margin. Agreement between methods doesn't show that they're right.", "quantities": [{"quantity": "the defect's binding energy to the wall, in eV", "methods_and_checks": ["Plane-wave PAW DFT at 0 K in the DFT code. The structures are r²SCAN+rVV10's, and the other methods are single points on those, scaled to their own lattices. No measured binding energy was found. In cells of 1.5 to 2.25 times the area, those of 54 cases in wurtzites changed on average by 7% of their mean size (one more took another form), three in PbTiO₃ by 27% and nine in HfO₂ by 23%."], "members": [{"member": "Al in place of Hf, with a charge of −1", "note": "At 1 of its places the flat wall was no minimum, and all or part of it moved with no barrier. At its lowest place the wall is partway through a step. Holding it there costs more for a larger area, so the binding depends on the defects' spacing.", "r²SCAN+rVV10": 0.219, "r²SCAN": 0.216, "PBEsol": 0.239, "LDA": 0.309}, {"member": "La in place of Hf, with a charge of −1", "note": "At 1 of its places the flat wall was no minimum, and all or part of it moved with no barrier.", "r²SCAN+rVV10": 0.361, "r²SCAN": 0.346, "PBEsol": 0.36, "LDA": 0.418}, {"member": "Si in place of Hf, neutral", "note": "At 2 of its places the flat wall was no minimum, and all or part of it moved with no barrier. At its lowest place the wall is partway through a step. Holding it there costs more for a larger area, so the binding depends on the defects' spacing.", "r²SCAN+rVV10": 0.714, "r²SCAN": 0.705, "PBEsol": 0.64, "LDA": 0.721}, {"member": "Y in place of Hf, with a charge of −1", "note": "At its lowest place the wall is partway through a step. Holding it there costs more for a larger area, so the binding depends on the defects' spacing.", "r²SCAN+rVV10": 0.195, "r²SCAN": 0.129, "PBEsol": 0.219, "LDA": 0.369}, {"member": "Zr in place of Hf, neutral", "r²SCAN+rVV10": 0.04, "r²SCAN": 0.037, "PBEsol": 0.033, "LDA": 0.041}], "agreement": {"margin": 0.02, "all methods": {"on_each_member's_sign": {"agree": 5, "disagree": 0}, "on_each_pair's_order": {"agree": 9, "disagree": 1}}, "r²SCAN against r²SCAN+rVV10": {"on_each_member's_sign": {"agree": 5, "disagree": 0}, "on_each_pair's_order": {"agree": 10, "disagree": 0}, "mean_difference": -0.0192, "mean_absolute_difference_as_percent_of_the_mean_size": 6.3, "mean_absolute_difference_in_changes_between_members_as_percent_of_their_mean_size": 9.1}, "PBEsol against r²SCAN+rVV10": {"on_each_member's_sign": {"agree": 5, "disagree": 0}, "on_each_pair's_order": {"agree": 9, "disagree": 0, "too_close_to_tell": 1}, "mean_difference": -0.0076, "mean_absolute_difference_as_percent_of_the_mean_size": 8.2, "mean_absolute_difference_in_changes_between_members_as_percent_of_their_mean_size": 14.7}, "LDA against r²SCAN+rVV10": {"on_each_member's_sign": {"agree": 5, "disagree": 0}, "on_each_pair's_order": {"agree": 9, "disagree": 1}, "mean_difference": 0.0658, "mean_absolute_difference_as_percent_of_the_mean_size": 21.5, "mean_absolute_difference_in_changes_between_members_as_percent_of_their_mean_size": 28.3}}}, {"quantity": "the highest climb to pass the defect, in the harder direction, less the clean wall's barrier, in eV"}, {"quantity": "the barrier of the step through the defect, as the mean of its two directions, less the clean wall's, in eV"}]}